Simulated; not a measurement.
{"material": "P4₂/nmc HfO₂(001) on Pmc2₁ AlInN₂(100) [wurtzite (11-20)]", "family": "junctions of semiconductors and insulators", "design": {"substrate": "AlInN2", "film": "HfO2 P4_2/nmc", "fit": 1}, "method": "One abrupt interface between two stoichiometric slabs in vacuum, at 0 K, with the film strained to the substrate. Indices are on the axes of each space group's standard setting. Each crystal was relaxed beforehand in r²SCAN+rVV10 in VASP. The learned potential PET-MAD ranked its faces and endings, and with D3 chose the arrangement, and but for magnetic metals and some other magnets set the film's thinning and inner displacements and each slab's far face, which DFT holds as they are. r²SCAN+rVV10 in our DFT code (PAW, 480 eV, dipole correction) relaxed up to 6 Å on each side of the interface, and the same atoms of each slab alone, for up to three pairs of endings. The values are those of the pair with the highest work of separation less the cost of its two cuts, which is the potential's less what the bare slabs gain in DFT. Band edges are those of the unstrained bulk crystals in HSE06, plus any spin–orbit shift from r²SCAN in VASP, lined up by the atoms' potentials in each slab's middle, and followed to the interface along any field there.", "check_against_measurements": {"summary": "The valence offsets were compared with published measurements on 103 pairs, whatever face was measured, and the conduction offsets on 40, many of them derived from measured gaps. They were 0.91 and 0.93 eV off (root mean square). Half of the valence offsets were within 0.38 eV, but 19 missed by over 1 eV, and the worst by 3.9 eV. Sorted afterwards, those with a face that is said to be made neutral by a partly filled plane, or with a warning of a field, did no better than predicting no change, and those with a gap of over 6 eV were about 1.2 eV off. The work and the dipole are unchecked. About a fifth of the library was added after this comparison: most of its magnets, ordered alloys and semimetals, every crystal of over 24 atoms, and those with Pr, Nd or a noble gas.", "properties": {"valence offset": {"bar": "missed, with a mean error in a change of 0.92 eV, against a bar of 0.35 and 1.76 for predicting no change", "least_change_taken_as_resolved": "0.95 eV"}, "conduction offset": {"bar": "missed, with a mean error in a change of 0.70 eV, against a bar of 0.35 and 1.42 for predicting no change", "least_change_taken_as_resolved": "0.95 eV"}}}, "warnings": ["Under this face, AlInN₂'s ordered cell has planes with unlike shares of In and Al, where a random alloy's are alike. So its bare levels and the values belong to this ordering and ending, and needn't be the alloy's.", "AlInN₂ is a small ordered cell, which stands for a crystal whose mixed atoms are usually disordered. Its gap and band edges may differ from a random one's by a few tenths of an eV.", "Nothing tests how far the two crystals would react in time, or whether this interface could be grown. Other faces, endings or oxygen contents can give very different values."], "caution": "Some of these results are doubtful; see the notes after them.", "substrate": {"formula": "AlInN2", "space_group": "Pmc2_1", "lattice_lengths_A": [3.288, 5.762, 5.368], "face": "(100)", "cells_in_the_ending": 1, "outer_planes_before_relaxing": "Al₂N₂, In₂N₂ at 1.6 Å", "on_the_relaxed_bare_face": "each element's outermost atom lies at a depth of 0.0 Å for N, 0.3 Å for Al and 1.6 Å for In", "hse06_gap_eV": 2.51, "r2scan_rvv10_gap_without_spin_orbit_coupling_eV": 1.75, "spin_orbit_coupling_included": true, "bare_ionisation_energy_eV": 6.79, "bare_electron_affinity_eV": 4.28}, "film": {"formula": "HfO2", "space_group": "P4_2/nmc", "lattice_lengths_A": [3.564, 3.564, 5.152], "face": "(001)", "cells_in_the_ending": 1, "outer_planes_before_relaxing": "O, Hf at 1.0 Å, O at 2.1 Å, O at 2.6 Å", "on_the_relaxed_bare_face": "each element's outermost atom lies at a depth of 0.0 Å for O and 0.9 Å for Hf", "note": "The lattice lengths are the unstrained crystal's, and the bare levels the strained film's.", "hse06_gap_eV": 6.3, "r2scan_rvv10_gap_without_spin_orbit_coupling_eV": 5.16, "spin_orbit_coupling_included": true, "bare_ionisation_energy_eV": 8.8, "bare_electron_affinity_eV": 2.5}, "fit": "5 cells of HfO₂(001) on 2 of AlInN₂(100), with [2-10] along [01-1], in 61.9 Å² and 201 atoms; the film is strained by +2.2% and −4.7% in the plane and +1.0% along its normal", "values": {"valence_offset_eV": -1.69, "conduction_offset_eV": 2.1, "work_of_separation_J_per_m2": 2.48, "shortest_distance_across_A": 1.77, "interface_dipole_eV": 0.32, "alignment": "straddling (type I), with the lower conduction edge in AlInN₂ and the higher valence edge in AlInN₂"}, "standard_errors": {}, "definitions": {"valence_offset_eV": "The film's valence edge less the substrate's.", "conduction_offset_eV": "The film's conduction edge less the substrate's.", "work_of_separation_J_per_m2": "The energy to part the interface into two relaxed slabs, with the film still strained.", "shortest_distance_across_A": "The shortest distance between an atom of the substrate and one of the film.", "interface_dipole_eV": "How far joining raises the film's levels against the substrate's, from where a common vacuum level puts them."}, "search": ["the learned potential PET-MAD, with D3's dispersion, relaxed 32 placings of 2 pairs of endings, and has a work of separation of 2.37 J/m² for this one", "AlInN₂ ends, before relaxing and in one cell of its face, in Al₂N₂, In₂N₂ at 1.6 Å", "HfO₂ ends, before relaxing and in one cell of its face, in O, Hf at 1.0 Å, O at 2.1 Å, O at 2.6 Å", "AlInN₂'s indices are on its ordered cell's axes, and its (100) is the (11-20) face of its parent wurtzite"], "other_endings": ["in the same DFT with AlInN₂ ending in In₂N₂, Al₂N₂ at 1.6 Å, which ranks 1.07 J/m² behind: valence offset −2.49 eV, conduction offset +1.30 eV, dipole +0.60 eV and work of separation 1.41 J/m², with a bare ionisation energy of 5.72 eV for AlInN₂ and Hf–N nearest across (its joined cell's furthest atom, of O, moved 2.07 Å; less sure, for a rearranged joined cell)"], "bonding": "shortest distance across 1.77 Å (O–Al, the film's atom first); contacts within 1.17 times their covalent radii and 0.7 Å of both atoms' shortest: O–Al 6.5 per nm² at 1.77–1.81 Å, Hf–N 6.5 per nm² at 2.19–2.82 Å", "structure": {"cell_A": [[5.368, 5.762, 0.0], [-5.368, 5.762, 0.0], [0.0, 0.0, 50.4]], "symbols": "In In N N Al Al N N In In N N Al Al N N In In N N Al Al N N In In N N Al Al N N In In N N Al Al N N In In N N Al Al N N In In N N Al Al N N In In N N Al Al N N In In N N Al Al N N In In N N Al Al N N In In N N Al Al N N In In N N Al Al N N O Hf O O Hf O O Hf O O Hf O O Hf O O Hf O O Hf O O Hf O O Hf O O Hf O O Hf O O Hf O O Hf O O Hf O O Hf O O Hf O O Hf O O Hf O O Hf O O Hf O O Hf O O Hf O O Hf O O Hf O O Hf O O Hf O O Hf O O Hf O O Hf O O Hf O O Hf O O Hf O O Hf O O Hf O O Hf O", "substrate_atoms": 96, "positions_from_the_learned_potential_A": [[0.07, 4.85, 6.74], [-2.61, 6.68, 6.74], [2.13, 4.69, 6.7], [-0.56, 6.83, 6.7], [2.67, 3.81, 8.26], [-0.01, 1.95, 8.26], [-0.81, 9.42, 8.25], [1.87, 2.11, 8.25], [-0.01, 4.75, 9.93], [-2.69, 6.77, 9.93], [2.18, 4.67, 9.93], [-0.51, 6.86, 9.93], [2.7, 3.81, 11.56], [0.01, 1.96, 11.56], [-0.8, 9.41, 11.56], [1.89, 2.11, 11.56], [0.0, 4.75, 13.21], [-2.68, 6.78, 13.21], [2.19, 4.67, 13.21], [-0.5, 6.86, 13.21], [2.7, 3.81, 14.85], [0.01, 1.96, 14.85], [-0.8, 9.41, 14.85], [1.89, 2.11, 14.85], [0.0, 4.75, 16.49], [-2.68, 6.78, 16.49], [2.19, 4.67, 16.49], [-0.5, 6.86, 16.49], [2.7, 3.81, 18.14], [0.01, 1.96, 18.14], [-0.8, 9.41, 18.14], [1.89, 2.11, 18.14], [0.0, 4.75, 19.78], [-2.68, 6.78, 19.78], [2.19, 4.67, 19.78], [-0.5, 6.86, 19.78], [2.69, 3.83, 21.43], [-0.0, 1.95, 21.37], [-0.79, 9.41, 21.47], [1.88, 2.13, 21.42], [-0.0, 4.74, 23.19], [-2.62, 6.76, 23.02], [2.14, 4.7, 23.07], [-0.47, 6.89, 23.07], [2.51, 3.66, 24.6], [0.12, 1.74, 24.28], [-1.03, 9.57, 25.0], [-3.43, 7.69, 24.7], [0.07, 10.61, 6.74], [2.76, 6.68, 6.74], [-3.24, 4.69, 6.7], [-0.56, 1.07, 6.7], [-2.69, 3.81, 8.26], [-0.01, 7.71, 8.26], [-0.81, 3.65, 8.25], [1.87, 7.87, 8.25], [-0.01, 10.52, 9.93], [2.67, 6.77, 9.93], [-3.19, 4.67, 9.93], [-0.51, 1.1, 9.93], [-2.67, 3.81, 11.56], [0.01, 7.72, 11.56], [-0.8, 3.65, 11.56], [1.89, 7.87, 11.56], [0.0, 10.51, 13.21], [2.69, 6.78, 13.21], [-3.18, 4.67, 13.21], [-0.5, 1.09, 13.21], [-2.67, 3.81, 14.85], [0.01, 7.72, 14.85], [-0.8, 3.65, 14.85], [1.89, 7.87, 14.85], [0.0, 10.51, 16.49], [2.69, 6.78, 16.49], [-3.18, 4.67, 16.49], [-0.5, 1.09, 16.49], [-2.67, 3.81, 18.14], [0.01, 7.72, 18.14], [-0.8, 3.65, 18.14], [1.89, 7.87, 18.14], [0.0, 10.51, 19.78], [2.69, 6.78, 19.78], [-3.18, 4.67, 19.78], [-0.5, 1.09, 19.78], [-2.65, 3.79, 21.38], [0.04, 7.72, 21.42], [-0.77, 3.67, 21.45], [1.92, 7.84, 21.47], [-0.01, 10.43, 23.18], [2.59, 6.84, 23.28], [-3.17, 4.73, 22.92], [-0.6, 0.93, 22.85], [-2.52, 3.91, 24.44], [-0.13, 7.88, 24.67], [-0.76, 3.33, 24.68], [1.67, 8.3, 24.75], [2.56, 4.69, 43.7], [-1.2, 9.88, 42.69], [4.71, 5.85, 41.78], [2.56, 4.7, 41.04], [3.09, 6.43, 40.09], [4.71, 5.87, 39.04], [2.56, 4.72, 38.47], [-1.2, 9.9, 37.41], [4.7, 5.86, 36.4], [2.55, 4.71, 35.86], [3.09, 6.44, 34.85], [4.7, 5.86, 33.77], [2.55, 4.71, 33.29], [-1.2, 9.9, 32.21], [4.69, 5.87, 31.19], [2.55, 4.68, 30.72], [3.13, 6.38, 29.73], [4.8, 6.29, 28.58], [2.8, 4.84, 28.25], [4.3, 5.09, 26.79], [-0.2, 0.85, 25.83], [0.41, 9.3, 43.7], [2.02, 8.73, 42.69], [-2.81, 4.69, 41.78], [0.41, 9.3, 41.04], [-4.43, 5.27, 40.09], [-2.81, 4.72, 39.04], [0.41, 9.33, 38.47], [2.02, 8.74, 37.41], [-2.82, 4.71, 36.4], [0.41, 9.32, 35.86], [-4.43, 5.29, 34.85], [-2.81, 4.71, 33.77], [0.41, 9.32, 33.29], [2.02, 8.74, 32.21], [-2.86, 4.72, 31.21], [0.38, 9.34, 30.56], [-4.48, 5.3, 29.6], [-2.77, 5.1, 28.64], [0.44, 9.79, 27.67], [2.01, 8.68, 26.88], [-2.77, 4.81, 25.98], [-3.88, 7.0, 43.7], [-2.27, 6.42, 42.69], [-1.73, 8.15, 41.78], [-3.88, 7.0, 41.04], [2.01, 2.97, 40.09], [-1.74, 8.18, 39.04], [-3.89, 7.03, 38.47], [-2.28, 6.44, 37.41], [-1.74, 8.17, 36.4], [-3.89, 7.01, 35.86], [2.02, 2.98, 34.85], [-1.74, 8.17, 33.77], [-3.89, 7.02, 33.29], [-2.28, 6.44, 32.21], [-1.72, 8.16, 31.19], [-3.88, 7.05, 30.55], [2.15, 2.98, 29.54], [-1.58, 8.17, 28.53], [-3.74, 7.45, 27.75], [-2.16, 6.42, 27.07], [-0.35, 6.77, 26.04], [-0.66, 5.84, 43.7], [0.95, 5.27, 42.69], [1.49, 7.0, 41.78], [-0.66, 5.85, 41.04], [-0.14, 7.58, 40.09], [1.48, 7.02, 39.04], [-0.66, 5.87, 38.47], [0.94, 5.29, 37.41], [1.48, 7.01, 36.4], [-0.67, 5.86, 35.86], [-0.13, 7.59, 34.85], [1.48, 7.02, 33.77], [-0.67, 5.86, 33.29], [0.94, 5.29, 32.21], [1.51, 7.0, 31.2], [-0.68, 5.86, 30.76], [-0.16, 7.52, 29.73], [1.57, 7.35, 28.59], [-0.58, 5.91, 28.31], [1.14, 5.65, 27.24], [2.66, 6.6, 26.41], [-1.73, 2.39, 43.7], [-0.12, 1.81, 42.69], [0.42, 3.54, 41.78], [-1.73, 2.39, 41.04], [-1.21, 4.12, 40.09], [0.41, 3.57, 39.04], [-1.74, 2.42, 38.47], [-0.13, 1.83, 37.41], [0.41, 3.56, 36.4], [-1.74, 2.4, 35.86], [-1.2, 4.13, 34.85], [0.41, 3.56, 33.77], [-1.74, 2.41, 33.29], [-0.13, 1.83, 32.21], [0.36, 3.57, 31.2], [-1.76, 2.44, 30.56], [-1.18, 4.19, 29.62], [0.57, 3.81, 28.56], [-1.56, 3.02, 27.73], [0.18, 2.65, 26.77], [1.46, 4.15, 26.0]], "relaxed_positions_A": [[0.07, 4.85, 6.74], [-2.61, 6.68, 6.74], [2.13, 4.69, 6.7], [-0.56, 6.83, 6.7], [2.67, 3.81, 8.26], [-0.01, 1.95, 8.26], [-0.81, 9.42, 8.25], [1.87, 2.11, 8.25], [-0.01, 4.75, 9.93], [-2.69, 6.77, 9.93], [2.18, 4.67, 9.93], [-0.51, 6.86, 9.93], [2.7, 3.81, 11.56], [0.01, 1.96, 11.56], [-0.8, 9.41, 11.56], [1.89, 2.11, 11.56], [0.0, 4.75, 13.21], [-2.68, 6.78, 13.21], [2.19, 4.67, 13.21], [-0.5, 6.86, 13.21], [2.7, 3.81, 14.85], [0.01, 1.96, 14.85], [-0.8, 9.41, 14.85], [1.89, 2.11, 14.85], [0.0, 4.75, 16.49], [-2.68, 6.78, 16.49], [2.19, 4.67, 16.49], [-0.5, 6.86, 16.49], [2.7, 3.81, 18.14], [0.01, 1.96, 18.14], [-0.8, 9.41, 18.14], [1.89, 2.11, 18.14], [0.0, 4.75, 19.78], [-2.68, 6.78, 19.78], [2.19, 4.67, 19.78], [-0.5, 6.86, 19.78], [2.69, 3.83, 21.43], [-0.0, 1.95, 21.37], [-0.79, 9.41, 21.47], [1.88, 2.13, 21.43], [0.0, 4.73, 23.19], [-2.61, 6.76, 23.02], [2.15, 4.7, 23.08], [-0.46, 6.88, 23.07], [2.51, 3.64, 24.61], [0.13, 1.73, 24.3], [-1.03, 9.56, 25.01], [-3.42, 7.66, 24.74], [0.07, 10.61, 6.74], [2.76, 6.68, 6.74], [-3.24, 4.69, 6.7], [-0.56, 1.07, 6.7], [-2.69, 3.81, 8.26], [-0.01, 7.71, 8.26], [-0.81, 3.65, 8.25], [1.87, 7.87, 8.25], [-0.01, 10.52, 9.93], [2.67, 6.77, 9.93], [-3.19, 4.67, 9.93], [-0.51, 1.1, 9.93], [-2.67, 3.81, 11.56], [0.01, 7.72, 11.56], [-0.8, 3.65, 11.56], [1.89, 7.87, 11.56], [0.0, 10.51, 13.21], [2.69, 6.78, 13.21], [-3.18, 4.67, 13.21], [-0.5, 1.09, 13.21], [-2.67, 3.81, 14.85], [0.01, 7.72, 14.85], [-0.8, 3.65, 14.85], [1.89, 7.87, 14.85], [0.0, 10.51, 16.49], [2.69, 6.78, 16.49], [-3.18, 4.67, 16.49], [-0.5, 1.09, 16.49], [-2.67, 3.81, 18.14], [0.01, 7.72, 18.14], [-0.8, 3.65, 18.14], [1.89, 7.87, 18.14], [0.0, 10.51, 19.78], [2.69, 6.78, 19.78], [-3.18, 4.67, 19.78], [-0.5, 1.09, 19.78], [-2.65, 3.79, 21.38], [0.04, 7.72, 21.42], [-0.77, 3.67, 21.46], [1.92, 7.84, 21.48], [-0.01, 10.43, 23.19], [2.59, 6.84, 23.3], [-3.17, 4.73, 22.92], [-0.6, 0.93, 22.86], [-2.51, 3.91, 24.44], [-0.12, 7.88, 24.67], [-0.76, 3.33, 24.7], [1.67, 8.3, 24.75], [2.54, 4.71, 43.68], [-1.21, 9.9, 42.67], [4.69, 5.87, 41.76], [2.55, 4.71, 41.03], [3.07, 6.44, 40.08], [4.69, 5.89, 39.03], [2.54, 4.74, 38.46], [-1.22, 9.92, 37.4], [4.68, 5.88, 36.39], [2.54, 4.73, 35.84], [3.07, 6.46, 34.83], [4.69, 5.88, 33.75], [2.54, 4.73, 33.27], [-1.22, 9.92, 32.19], [4.67, 5.89, 31.18], [2.54, 4.7, 30.71], [3.11, 6.4, 29.72], [4.78, 6.32, 28.57], [2.78, 4.85, 28.26], [4.28, 5.09, 26.79], [-0.21, 0.84, 25.84], [0.4, 9.32, 43.68], [2.01, 8.75, 42.67], [-2.82, 4.71, 41.76], [0.4, 9.32, 41.03], [-4.45, 5.29, 40.08], [-2.83, 4.74, 39.03], [0.39, 9.35, 38.46], [2.0, 8.76, 37.4], [-2.83, 4.73, 36.39], [0.39, 9.34, 35.84], [-4.44, 5.31, 34.83], [-2.83, 4.73, 33.75], [0.39, 9.34, 33.27], [2.0, 8.76, 32.19], [-2.87, 4.73, 31.2], [0.37, 9.37, 30.55], [-4.49, 5.33, 29.58], [-2.78, 5.13, 28.63], [0.44, 9.81, 27.69], [1.99, 8.7, 26.88], [-2.78, 4.81, 25.98], [-3.9, 7.02, 43.68], [-2.29, 6.44, 42.67], [-1.75, 8.17, 41.76], [-3.9, 7.02, 41.03], [2.0, 2.99, 40.08], [-1.75, 8.2, 39.03], [-3.9, 7.05, 38.46], [-2.29, 6.46, 37.4], [-1.76, 8.19, 36.39], [-3.9, 7.03, 35.84], [2.0, 3.0, 34.83], [-1.76, 8.19, 33.75], [-3.9, 7.04, 33.27], [-2.29, 6.46, 32.19], [-1.73, 8.18, 31.17], [-3.9, 7.07, 30.55], [2.14, 3.0, 29.52], [-1.59, 8.18, 28.5], [-3.76, 7.45, 27.76], [-2.18, 6.44, 27.06], [-0.35, 6.77, 26.03], [-0.68, 5.86, 43.68], [0.93, 5.29, 42.67], [1.47, 7.02, 41.76], [-0.67, 5.87, 41.03], [-0.15, 7.6, 40.08], [1.47, 7.04, 39.03], [-0.68, 5.89, 38.46], [0.93, 5.31, 37.4], [1.46, 7.03, 36.39], [-0.68, 5.88, 35.84], [-0.15, 7.61, 34.83], [1.46, 7.04, 33.75], [-0.68, 5.88, 33.27], [0.93, 5.31, 32.19], [1.48, 7.02, 31.19], [-0.7, 5.88, 30.75], [-0.18, 7.54, 29.71], [1.56, 7.36, 28.58], [-0.59, 5.92, 28.3], [1.12, 5.65, 27.22], [2.65, 6.61, 26.42], [-1.75, 2.41, 43.68], [-0.14, 1.83, 42.67], [0.4, 3.56, 41.76], [-1.75, 2.41, 41.03], [-1.22, 4.14, 40.08], [0.4, 3.59, 39.03], [-1.75, 2.44, 38.46], [-0.15, 1.85, 37.4], [0.39, 3.58, 36.39], [-1.76, 2.42, 35.84], [-1.22, 4.15, 34.83], [0.39, 3.58, 33.75], [-1.76, 2.43, 33.27], [-0.15, 1.85, 32.19], [0.34, 3.59, 31.19], [-1.78, 2.46, 30.55], [-1.2, 4.21, 29.6], [0.56, 3.82, 28.55], [-1.59, 3.03, 27.74], [0.16, 2.65, 26.78], [1.47, 4.14, 26.01]], "largest_force_eV_per_A": 0.06}, "notes_on_the_results": {"warnings": ["The joined cell has rearranged, moving an atom of O in HfO₂ by 2.0 Å, and another search could end elsewhere."]}, "run_times": ["structure search with the learned potential PET-MAD and D3 (201 atoms): 544 s on 16 vCPUs (Intel Xeon).", "r²SCAN+rVV10 potentials and edges of a bulk crystal in our DFT code, 2 runs (6 to 8 atoms): 4 to 5 s each on 16 vCPUs (AMD EPYC).", "HSE06 band edges of a bulk crystal in our DFT code, 2 runs (6 to 8 atoms): 7 to 9 s each on 16 vCPUs (AMD EPYC).", "r²SCAN+rVV10 relaxation of a slab in our DFT code, 5 runs (96 to 201 atoms): 34 to 471 s each on 16 vCPUs (AMD EPYC, Intel Xeon).", "r²SCAN+rVV10 single point of a slab in our DFT code, 5 runs (96 to 201 atoms): 62 to 495 s each on 16 vCPUs (AMD EPYC, Intel Xeon)."]}